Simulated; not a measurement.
{"film": "amorphous In–Ga–Zn oxide (In:Ga:Zn = 2:1:3)", "defect": "an added N₂ molecule", "series": "N₂ molecules in amorphous In–Ga–Zn oxide (In:Ga:Zn = 2:1:3), from site to site", "method": "Plane-wave PAW DFT in our DFT code, at the one k-point (¼, ¼, ¼) and at the film's own fixed lattice. r²SCAN found the structures, with the middle of a smooth cutoff at 330 eV in the searches and then at 540 eV. HSE06, DD-PBE0 and HISS are single points at those structures, at 510 eV. DD-PBE0 has 1/ε∞ = 0.26 of exact exchange, by the film's calculated ε∞, and HISS is a double range-separated hybrid. An even number of electrons was relaxed without spin, and then tested for a lower magnetic state in r²SCAN, but not in the hybrids. \"HSE06, relaxed\" is no single point, but has each structure converged again in HSE06. At each charge DFT relaxed starting structures about the site. Where a first round of those gave a form of the wanted sort, with an even number of electrons, a learned potential proposed more. The lowest form of that sort was taken, which needn't be the lowest in the cell. Where hops were searched, it then settled, step by step, into any lower minimum that it reaches with its charge kept, either over less than 0.2 eV or, if that minimum is no hop away, by a way no higher than its lowest hop. The film wasn't annealed about it. Only whole, neutral N₂ was searched. The first starts lay within about 3.5 Å of the chosen O, and were followed wherever they relaxed to. No dispersion correction was added, which would lower a molecule's energy in the film. Its turning and rattling are treated as harmonic vibrations, which is crude in a wide void. A formation energy counts from the free molecule at rest. The edges are from a 2×2×2 mesh through Γ. Electrons that spread over more than a quarter of the atoms are the band's, and give no value. Atoms' charges and spins, lengths and harmonic wavenumbers are r²SCAN's, the last with all but the defect's own atoms held. A free energy adds the ideal gases, those atoms' modes and an O₂'s spin states, less the chosen O's three modes for each O of the film that those atoms include or replace, and no other change in the film's vibrations or edges. To see whether the glass itself had relaxed, each of r²SCAN's forms was undone and relaxed, which can miss a gain. A form one hop away wasn't, and may include one. It's the end of a hop that was recorded, and others may end lower. In, Ga and Zn count as bonded to O, F or N within 2.65, 2.35 and 2.5 Å, and to Cl within 0.35 more. Two anions are bonded within 2.1 Å, or 2.3 with Cl. A metal's count of O leaves out an added O₂. Its bond to O is broken or made if it passes that length by 0.15 Å on both sides. Coordinates are in Å from the middle of the defect's anions, or from the O that has most of a lone hole, as are a form's distances to the chosen site and to other forms. The film's change leaves out any atom that is added or taken out, with its bonds.", "film's_making": "The film is modelled by 7 cubic, periodic and stoichiometric cells of 162 atoms, with no surface and no hydrogen of their own. A learned potential cooled each from a melt, at 10 K/ps from 1,900 to 700 K, at no pressure. 3 more of this film's cells were dropped for beginning to crystallise. r²SCAN relaxed the cells to zero pressure, though a cube keeps a shear stress of about 1 GPa, and aged them: it put a vacancy (neutral, and +2) or a proton at each O, or a hydride beside each metal atom, relaxed, undid that and relaxed again, and kept any form that was over 0.04 eV lower with no O–O or metal–metal bond. A wider search can still find lower ones. A sputtered or ALD film isn't made so, and its structure may differ.", "known_errors": "At 30 sites of ten such defects in three compositions, r²SCAN's search was repeated with up to twice the starts and other random shakes. Of their 55 forms, 51 kept their energy within 0.05 eV. The other four differed by 0.3 to 0.5 eV (20 to 35% of r²SCAN's mean gap), two each way, so a search can miss a lower form. In cells four times as large, relaxed again in r²SCAN at the lower cutoff and with no new search, 55 formation energies moved by 0.13 eV, and 39 levels by 0.12 (root mean squares; both about 9% of that gap). Those of charged added O, of two holes and of two trapped electrons moved by up to 0.5. At the same structures, 16 r²SCAN levels differed in VASP by 0.04 eV, and 47 formation energies by 0.08 (root mean squares; 3 and 6% of that gap).", "lab_check": "No energy or level of this defect in an amorphous film was compared with a measurement, so those and their trends with composition are unchecked.", "cell": {"atoms": "In24 Ga12 Zn36 O90", "side_Å": 12.76, "film's_density_g/cm³": 6.06}, "site": "cell 7, site 149, an O that was chosen beside its cell's widest void", "cell's_gap_eV": {"r²SCAN": 1.11, "HSE06": 2.24, "DD-PBE0": 3.03, "HISS": 3.15, "HSE06, relaxed": 2.29}, "charges": [{"charge": "0", "starting_structures": "27", "it_is": "an N₂ molecule", "bonds": ["N–N at 1.094 Å"], "its_anions": [{"atom": "N", "its_metals_(and_how_many_O_each_has)": "none", "Bader_charge_e": -0.06}, {"atom": "N", "its_metals_(and_how_many_O_each_has)": "none", "Bader_charge_e": -0.02}], "from_the_chosen_site_Å": 2.64, "film's_change": {"furthest_move": "O by 0.29 Å"}, "atoms_within_3.5_Å_xyz": "N -0.37 0.29 0.28; N 0.37 -0.29 -0.28; O -1.60 -2.03 -1.05; O -1.31 1.57 -1.97; O 1.61 -1.27 2.00; Zn 1.67 2.31 0.47; O 0.98 1.72 2.15; O 2.85 0.97 -0.18; Zn -2.38 -1.77 0.72; O -1.38 -1.79 2.26; O -3.35 -0.12 0.09; In -2.76 0.05 -1.95; O 1.43 -3.10 -0.30; O 1.50 -0.48 -3.06; Zn -1.20 3.14 -0.93", "its_own_atoms'_wavenumbers_cm⁻¹": [2392, 234, 205, 182, 154, 95], "formation_energy_eV": {"r²SCAN": 0.54, "HSE06": 0.91, "DD-PBE0": 0.89, "HISS": 0.8, "HSE06, relaxed": 0.91}, "to_add_for_a_free_energy_eV": {"against": "1 bar of N₂", "100 °C": 0.58}}], "note_on_the_runs": "A run of rough relaxations has up to four, with the time of all and the steps of the longest.", "run_times": ["rough r²SCAN relaxations of a search, in our DFT code, 8 runs (162 to 164 atoms): 219 to 1,177 s each on 4 vCPUs (AMD EPYC, Intel Xeon).", "relaxations with a learned potential, and not DFT (164 atoms): 6 s on one shared H100.", "r²SCAN relaxation and single point, in our DFT code (164 atoms): 612 s on 8 vCPUs (Intel Xeon).", "single points in HSE06, DD-PBE0, HISS, with the search for lower states, in our DFT code, 2 runs (162 to 164 atoms): 41 to 45 s each on one H100.", "HSE06 relaxation and single point, in our DFT code (164 atoms): 24 s on one H100.", "r²SCAN force constants by finite differences, in our DFT code, 2 runs (162 to 164 atoms): 201 to 1,177 s each on 8 vCPUs (AMD EPYC, Intel Xeon).", "the molecule N₂ in each method, with its modes, in our DFT code (2 atoms): 130 s on 8 vCPUs (AMD EPYC).", "rough r²SCAN relaxations of a search, in our DFT code (162 atoms): 7 s on one H200.", "r²SCAN relaxation and single point, in our DFT code (162 atoms): 12 s on one H200.", "HSE06 relaxation and single point, in our DFT code (162 atoms): 19 s on one H200.", "single points in r²SCAN, HSE06, DD-PBE0, HISS, with the search for lower states, in our DFT code (162 atoms): 110 s on one H200.", "single points in HSE06, with the search for lower states, in our DFT code (162 atoms): 32 s on one H200."]}